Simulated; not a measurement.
{"formula": "SrSb2O4", "space_group": "C2/m", "property": "band gap", "method": {"name": "HSE06, without phonons or spin–orbit coupling, but for the values that name the coupling", "program": "dft", "known_error": "In our tests on 31 oxides and halides of Zn, Cd, Ga, In, Ge, Sn or Sb, HSE06's gap was nearly always narrower than the measured one, by 0.55 eV on average."}, "notes": ["HSE06's band edges were sought on its k-mesh, at points where the ground state's bands lie at or near their edges, and where its own levels pointed to a narrower gap. So a place that symmetry doesn't fix is usually taken from those bands, and is only rough.", "The change that spin–orbit coupling makes to the gap is from HSE06 made self-consistent with it.", "Coordinates of k are in the reciprocal axes of the conventional cell."], "caution": "The crystal's structure or ground state is in some doubt; see the notes after the results.", "values": {"band_gap_eV": 3.96, "gap_type": "indirect", "valence_top_at": "zone-boundary point k = (1, 0, 0)", "conduction_bottom_at": "near k = (0.01, 0.43, −0.5)", "least_direct_gap_eV": 4.25, "least_direct_gap_at": "near k = (0.06, 0.4, −0.5)", "band_gap_with_spin_orbit_eV": 3.94, "least_direct_gap_with_spin_orbit_eV": 4.24}, "structure": {"cell": {"a": 19.33, "b": 4.161, "c": 6.302, "beta": 97.08}, "sites": [["Sr", "4i", 0.2437, 0, 0.2526], ["Sb", "4i", 0.0947, 0, 0.8582], ["Sb", "4i", 0.413, 0, 0.7183], ["O", "4i", 0.0986, 0, 0.1835], ["O", "4i", 0.1937, 0, 0.8608], ["O", "4i", 0.3163, 0, 0.605], ["O", "4i", 0.4044, 0, 0.0376]], "relaxed_in": "r²SCAN+rVV10", "starting_structure": "a guess, made by putting other elements into another crystal's structure, and relaxing or resizing it with learned potentials"}, "ground_state": {"method": "r²SCAN+rVV10", "program": "dft", "energy_above_hull_meV_per_atom": 6, "band_gap_eV": 3.29, "band_gap_with_spin_orbit_eV": 3.27, "magnetic_order": "none"}, "notes_on_the_results": {"notes": ["The remaining notes are on the crystal's structure and ground state.", "Learned potentials relaxed some other structures of this formula and put them higher, and DFT didn't calculate them, so one may still be lower."]}, "run_times": {"this_property": ["HSE06 single point with band energies, 2 runs (14 atoms): 15 s (15 k-points, bands at 3 k-points) and 21 s (25 k-points, bands at 9 k-points) on 16 vCPUs (AMD EPYC).", "HSE06+SOC single point with band energies (14 atoms, 15 k-points, bands at 3 k-points): 95 s on 16 vCPUs (AMD EPYC).", "Together these used 35 vCPU-minutes."]}}